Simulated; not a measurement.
{"formula": "Rb2TiHF7", "space_group": "P2_1/m", "property": "band gap", "method": {"name": "HSE06, without phonons or spin–orbit coupling, but for the values that name the coupling", "program": "dft", "known_error": "We have no test on such crystals, and in our tests on other compounds of early transition metals HSE06 was usually wider than the measured gap, mostly an edge of absorption, by 0.4 to 1.0 eV."}, "notes": ["Coordinates of k are in the reciprocal axes of the conventional cell."], "values": {"band_gap_eV": 7.23, "gap_type": "direct", "valence_top_at": "zone-boundary point k = (0, 0, 0.5)", "conduction_bottom_at": "zone-boundary point k = (0, 0, 0.5)", "least_direct_gap_eV": 7.23, "band_gap_with_spin_orbit_eV": 7.22}, "structure": {"cell": {"a": 6.512, "b": 6.108, "c": 9.057, "beta": 99.97}, "sites": [["Rb", "2e", 0.1771, 0.25, 0.1613], ["Rb", "2e", 0.7681, 0.25, 0.5117], ["Ti", "2e", 0.3076, 0.25, 0.7135], ["H", "2e", 0.6482, 0.25, 0.9485], ["F", "2e", 0.2187, 0.25, 0.5048], ["F", "2e", 0.4136, 0.25, 0.9232], ["F", "2e", 0.7966, 0.25, 0.9506], ["F", "4f", 0.1104, 0.0352, 0.73], ["F", "4f", 0.4971, 0.5335, 0.3109]], "relaxed_in": "r²SCAN", "starting_structure": "a guess, made by putting other elements into another crystal's structure, and relaxing or resizing it with learned potentials"}, "ground_state": {"method": "r²SCAN", "program": "dft", "energy_above_hull_meV_per_atom": 1, "band_gap_eV": 5.56, "magnetic_order": "none"}, "notes_on_the_results": {"notes": ["The valence bands are as high at Γ, to within 0.01 eV.", "The conduction bands are as low at the zone-boundary point k = (0.5, 0.5, 0), to within 0.01 eV.", "The gap with spin–orbit coupling is HSE06's, less the 0.01 eV that the coupling takes from the gap in r²SCAN on this structure."]}, "run_times": {"this_property": ["HSE06 single point with band energies (22 atoms, 18 k-points, bands at 8 k-points): 32 s on 16 vCPUs (Intel Xeon).", "r²SCAN+SOC single point with band energies (22 atoms, 36 k-points, with a search for the band edges over many further k-points): 28 s on 16 vCPUs (Intel Xeon).", "Together these used 16 vCPU-minutes.", "Of these, the runs added for a study of the band edges with spin–orbit coupling (methods run: r²SCAN+SOC) used 7.5 vCPU-minutes.", "A calculation may also rest on runs that weren't added for it."]}}